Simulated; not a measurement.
{"formula": "BaSbS2F", "space_group": "P-1", "property": "effective masses", "method": {"name": "r²SCAN+rVV10 without spin–orbit coupling or phonons, as the bare bands' conductivity masses, averaged over each edge's carriers at 300 K", "program": "The DFT code and BoltzTraP2 26.3.1", "known_error": "We have no test on bands as narrow as its holes', whose masses depend strongly on the functional, and whose real carriers often hop as small polarons, while in our tests the electrons' masses of 12 semiconductors were 8% off HSE06's."}, "notes": ["A carrier's mass is the harmonic mean over directions.", "The distance to the next band is the least at one k-point, among the states within 0.1 eV of the edge.", "Spin–orbit coupling on its heavy atoms can change the masses markedly.", "Values are capped at 50 mₑ. A heavier mass is only rough, and the interpolation's noise can make it far too light.", "Coordinates of k are in the reciprocal axes of the conventional cell.", "The remaining notes are on the crystal's structure and ground state.", "The gap in r²SCAN+rVV10 is typically 20 to 30% too narrow, by our tests."], "values": {"electron_mass_mₑ": 0.58, "electron_masses_by_direction_mₑ": {"at 2° from b": 0.24, "along a": 0.96, "normal to the ab plane": "over 50"}, "electron_mass_within_layers_mₑ": 0.39, "electron_density_of_states_mass_mₑ": 1.2, "effective_density_of_conduction_states_at_300_K_per_cm3": 3.2e+19, "conduction_bottom_at": "zone-boundary point k = (0, 0.5, 0)", "distance_to_the_next_conduction_band_eV": 0.37, "hole_mass_mₑ": 4.4, "hole_masses_by_direction_mₑ": {"at 9° from a": 2.7, "at 9° from b": 3.8, "normal to the ab plane": 26}, "hole_mass_within_layers_mₑ": 3.1, "hole_density_of_states_mass_mₑ": 5.9, "effective_density_of_valence_states_at_300_K_per_cm3": 3.6e+20, "valence_top_at": "near k = (0.21, 0.21, 0)", "distance_to_the_next_valence_band_eV": 0.0}, "structure": {"cell": {"a": 6.045, "b": 6.194, "c": 13.457, "alpha": 85.16, "beta": 85.74, "gamma": 89.75}, "sites": [["Ba", "2i", 0.2292, 0.4756, 0.114], ["Ba", "2i", 0.2707, 0.0167, 0.8872], ["Sb", "2i", 0.2359, 0.9694, 0.373], ["Sb", "2i", 0.2686, 0.6163, 0.6259], ["S", "2i", 0.1485, 0.361, 0.3804], ["S", "2i", 0.2156, 0.9569, 0.1981], ["S", "2i", 0.2841, 0.5282, 0.8001], ["S", "2i", 0.3454, 1.012, 0.628], ["F", "2i", -0.0001, 0.7504, 0.0013], ["F", "2i", 0.4999, 0.2532, 0.9983]], "relaxed_in": "r²SCAN+rVV10", "starting_structure": "a guess, made by putting other elements into another crystal's structure, and relaxing or resizing it with learned potentials"}, "ground_state": {"method": "r²SCAN+rVV10", "program": "dft", "energy_above_hull_meV_per_atom": 0, "magnetic_order": "none"}, "notes_on_the_results": {"notes": ["Electrons, whose edge lies at the zone-boundary point k = (0, 0.5, 0): 0.24 mₑ at 2° from b, 0.96 along a and 85 normal to the ab plane, with a harmonic mean of 0.58. Within the layers the mass runs from 0.24 mₑ at 2° from b to 0.96 along a, with a harmonic mean of 0.39. Their density-of-states mass, with all bands and valleys, is 1.17 mₑ. At the edge's own wavevector, the next band lies 0.40 eV higher. Among the states within 0.1 eV of the edge, that vertical distance falls to about 0.37 eV."]}, "run_times": {"this_property": ["r²SCAN+rVV10 single point with band energies, 6 runs (20 atoms, 24 k-points): from 9 s (bands at 1 k-point) to 40 s (bands at 320 k-points) on 16 vCPUs (AMD EPYC), summing to 2.8 min.", "BoltzTraP2, band interpolation and Boltzmann transport (20 atoms, 8 bands, 587 irreducible k-points): 7 s on 4 vCPUs (Intel Xeon).", "Together these used 44 vCPU-minutes."]}}